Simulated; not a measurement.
{"series": "Single impacts of Ar on graphite(0001), at 45° from the normal, aimed at point 1 of an evenly scattered sequence", "what_changes": "the impact's energy", "about": "These values are gathered from the members' own records, and the series may have further members that aren't given here. A pair of members is compared in the methods that have both. The methods disagree on it if two put it in opposite orders, each by more than any stated margin, and it's otherwise too close to tell if one is within that margin. Signs are counted likewise. A percentage is null where the mean size is within the margin. Agreement between methods doesn't show that they're right.", "quantities": [{"quantity": "the share of its energy that the projectile takes away, in %", "methods_and_checks": ["Each value is from one trajectory of a neutral atom into a slab at rest, by Born–Oppenheimer dynamics in VASP in the functional that is named. In r²SCAN this method passed our check against measured scattering and trapping of noble gases on graphite, which doesn't test damage or sputtering. The periodic cells are small, which can change what leaves and the damage. Such cells were tested against much larger ones with Ar, on a learned potential. Where either cell lost an atom off its top, both lost as many in about 70%. The counts of broken bonds differed by 28% of their mean. Bonds are judged by distance."], "members": [{"member": "5 eV", "note": "In r²SCAN: The Ar is reflected, and keeps 2.72 eV (54.4% of its energy). Nothing else leaves within 224 fs. No bond is left broken or new. Its own record lists a doubt.", "r²SCAN": 54.4}, {"member": "14 eV", "note": "In r²SCAN: The Ar is reflected, and keeps 6.08 eV (43.4% of its energy). Nothing else leaves within 174 fs. No bond is left broken or new. Its own record lists a doubt.", "r²SCAN": 43.4}]}, {"quantity": "the projectile's greatest depth beneath the host's highest atom, in Å", "methods_and_checks": ["Each value is from one trajectory of a neutral atom into a slab at rest, by Born–Oppenheimer dynamics in VASP in the functional that is named. In r²SCAN this method passed our check against measured scattering and trapping of noble gases on graphite, which doesn't test damage or sputtering."], "members": [{"member": "5 eV", "note": "Its own record lists a doubt.", "r²SCAN": -2.02}, {"member": "14 eV", "note": "Its own record lists a doubt.", "r²SCAN": -1.63}]}, {"quantity": "the greatest kinetic energy of any of the slab's atoms, in eV", "methods_and_checks": ["Each value is from one trajectory of a neutral atom into a slab at rest, by Born–Oppenheimer dynamics in VASP in the functional that is named. In r²SCAN this method passed our check against measured scattering and trapping of noble gases on graphite, which doesn't test damage or sputtering."], "members": [{"member": "5 eV", "note": "Its own record lists a doubt.", "r²SCAN": 0.37}, {"member": "14 eV", "note": "Its own record lists a doubt.", "r²SCAN": 1.31}]}, {"quantity": "the potential energy at the step with the greatest force on the projectile, in eV", "methods_and_checks": ["Single points in VASP on structures from one r²SCAN trajectory for each member, counted from the slab at rest and the projectile far away. All the methods share those structures, and what an impact leaves is partly chance, so their agreement doesn't make a jump between members a trend. No such energy has been checked against a measurement."], "members": [{"member": "5 eV", "note": "Its own record lists a doubt.", "r²SCAN": 1.73, "r²SCAN+rVV10": 1.6, "PBEsol": 1.58, "RPBE": 1.99}, {"member": "14 eV", "note": "Its own record lists a doubt.", "r²SCAN": 4.65, "r²SCAN+rVV10": 4.48, "PBEsol": 4.24, "RPBE": 4.97}], "agreement": {"margin": 0.2, "all methods": {"on_each_member's_sign": {"agree": 2, "disagree": 0}, "on_each_pair's_order": {"agree": 1, "disagree": 0}}, "r²SCAN+rVV10 against r²SCAN": {"on_each_member's_sign": {"agree": 2, "disagree": 0}, "on_each_pair's_order": {"agree": 1, "disagree": 0}, "mean_difference": -0.15, "mean_absolute_difference_as_percent_of_the_mean_size": 4.7, "mean_absolute_difference_in_changes_between_members_as_percent_of_their_mean_size": 1.4}, "PBEsol against r²SCAN": {"on_each_member's_sign": {"agree": 2, "disagree": 0}, "on_each_pair's_order": {"agree": 1, "disagree": 0}, "mean_difference": -0.28, "mean_absolute_difference_as_percent_of_the_mean_size": 8.8, "mean_absolute_difference_in_changes_between_members_as_percent_of_their_mean_size": 8.9}, "RPBE against r²SCAN": {"on_each_member's_sign": {"agree": 2, "disagree": 0}, "on_each_pair's_order": {"agree": 1, "disagree": 0}, "mean_difference": 0.29, "mean_absolute_difference_as_percent_of_the_mean_size": 9.1, "mean_absolute_difference_in_changes_between_members_as_percent_of_their_mean_size": 2.1}}}]}